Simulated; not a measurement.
{"formula": "Sr2Au5Ga4", "space_group": "Fmmm", "property": "Bader charges", "method": {"name": "r²SCAN, with Bader's analysis of the density", "program": "our DFT code", "known_error": "In our tests on over 100 crystals, our DFT code's and VASP's mean charges of an element differed by 0.01 e in the median, and by about 0.3 e at most, in perchlorates, where our DFT code's match a calculation with all the electrons."}, "notes": ["Sites are numbered by element in the order of the structure's list, and are given only where an element's atoms differ by 0.05 e or more.", "A Bader charge is not an oxidation state: in a salt it's usually smaller, and in an alloy it also counts how the atoms share the space.", "Our own script averages the atoms' charges, and gives any maximum of the density on a bond between two like atoms of a non-metal or metalloid to those atoms.", "Electrons between the atoms, as in an electride, count as an atom's unless the density has a maximum there.", "The values leave out spin–orbit coupling."], "structure": {"cell": {"a": 6.116, "b": 10.245, "c": 15.305}, "sites": [["Sr", "8i", 0, 0, 0.3625], ["Au", "4a", 0, 0, 0], ["Au", "8e", 0.25, 0.25, 0], ["Au", "8f", 0.25, 0.25, 0.25], ["Ga", "16m", 0, 0.1552, 0.1303]], "relaxed_in": "r²SCAN", "starting_structure": "a guess, made by putting other elements into a known structure and scaling its cell"}, "values": {"mean_charges_e": {"Sr": 1.47, "Au": -0.88, "Ga": 0.36}, "charges_of_unlike_sites_e": {"Au1": -0.83, "Au2": -0.76, "Au3": -1.02}, "mean_basin_volumes_Å3": {"Sr": 20.2, "Au": 26.2, "Ga": 17.1}}, "ground_state": {"method": "r²SCAN", "program": "our DFT code", "energy_above_hull_meV_per_atom": 89, "magnetic_order": "none"}, "run_times": {"this_property": ["Our DFT code, r²SCAN single point with Bader charges (11 atoms, 384 k-points): 66 s on 4 vCPUs (Intel Xeon)."]}}